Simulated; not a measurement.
{"formula": "Cm4Si3S12", "space_group": "R3c", "property": "orbital make-up of the electronic states", "method": {"name": "r²SCAN, with Löwdin's projections of the states", "program": "our DFT code", "known_error": "In our tests on 61 crystals, our DFT code and VASP agreed within 0.05 eV on a centre and 1 point on a share nine times in ten, but another choice of orbitals often changes a share by 10 to 60% of itself, and typically moves a centre by 0.1 eV, or by 0.3 for an early metal's d and 0.7 for a metal's p."}, "notes": ["Our DFT code projects the states on free atoms' orbitals, made orthogonal by Löwdin's method, and our own script averages over energy, so counts and shares are approximate.", "A shell's centre is the mean energy of the middle 80% of its filled states, over all its element's atoms, and its marks are the means around their 10% and 90% points. Its count includes its share of the bonds, so a formally empty shell has one too.", "Energies are from the valence-band top, and states are counted down to −12 eV, or −17 for Cm 6d, Si 3p and S 3p. A shell may have gaps between its marks, so its centre is a mean and needn't be a level. Weight in a distant band can pull a mark far out, and the centre too.", "In reality the 5f states of Cm are much changed by spin–orbit coupling and by correlation, which are left out, so their figures are only a rough guide.", "The shares of the highest filled and the lowest empty state are means over any states that are degenerate with them. Those within 0.3 eV can differ, since a flatter band nearby can outweigh that state.", "The rest of the states lies in shells that aren't named, such as most elements' outer s, or in no orbital, as between the atoms. Most metals' empty p shells aren't projected on, so their neighbours' counts and shares take in part of that weight.", "The d shell of Cm is wide enough to take in part of the neighbours' states, so its weight in the filled states can be too high.", "The remaining notes are on the crystal's structure and ground state.", "Nearly all the compounds of Cm from which the hull is built are copies of like elements' compounds, so a missing competing phase is likelier than usual.", "The gap in r²SCAN is typically 20 to 30% too narrow, by our tests.", "With spin–orbit coupling a gap in r²SCAN is usually too narrow, so it needn't be nearer the real one than the gap without.", "r²SCAN can choose the wrong magnetic order, or give one to a crystal that really has none."], "caution": "The crystal's structure or ground state is in some doubt; see the notes after the results.", "structure": {"cell": {"a": 19.104, "c": 7.869}, "sites": [["Cm", "6a", 0, 0, 0], ["Cm", "18b", 0.005, 0.2332, 0.2121], ["Si", "18b", 0.1474, 0.4673, 0.3275], ["S", "18b", 0, 0.2679, 0.8569], ["S", "18b", 0.0847, 0.2025, 0.5093], ["S", "18b", 0.1247, 0.0617, 0.7491], ["S", "18b", 0.1519, 0.3802, 0.1694]], "relaxed_in": "r²SCAN", "starting_structure": "a guess, made by putting other elements into another crystal's structure, with its cell estimated from like compounds, by learned potentials and a fit to DFT's volumes"}, "values": {"filled_shells": {"Cm 6d": {"electrons_per_atom": 1.8, "centre_eV": null, "lower_mark_eV": null, "upper_mark_eV": -1.0}, "Cm 5f": {"electrons_per_atom": 7.1, "centre_eV": -2.59, "lower_mark_eV": -2.9, "upper_mark_eV": -1.9}, "Si 3p": {"electrons_per_atom": 2.2, "centre_eV": null, "lower_mark_eV": null, "upper_mark_eV": -2.6}, "S 3p": {"electrons_per_atom": 4.6, "centre_eV": -2.32, "lower_mark_eV": -5.0, "upper_mark_eV": -0.5}}, "shares_within_0.3_eV_of_the_valence_band_top_percent": {"S 3p": 90, "Cm 5f": 4, "Cm 6d": 3, "Si 3p": 1, "the rest": 3}, "shares_within_0.3_eV_of_the_conduction_band_bottom_percent": {"Cm 5f": 84, "Cm 6d": 7, "S 3p": 2, "Si 3p": 1, "the rest": 5}, "shares_of_the_highest_filled_state_percent": {"S 3p": 92, "Cm 5f": 3, "Cm 6d": 2, "Si 3p": 1, "the rest": 3}, "shares_of_the_lowest_empty_state_percent": {"Cm 5f": 70, "Cm 6d": 16, "S 3p": 4, "Si 3p": 2, "the rest": 8}}, "ground_state": {"method": "r²SCAN", "program": "our DFT code", "energy_above_hull_meV_per_atom": 12, "magnetic_order": "antiferromagnetic", "kind_of_order_is_decided_in_this_method": false}, "notes_on_the_results": {"notes": ["Part of Cm 6d lies far down, among the s bands, which pull its lower mark down to −12.5 eV, and can pull its centre too, which comes out at −3.91 eV, so neither is given as a value.", "Part of Si 3p lies far down, among the s bands, which pull its lower mark down to −12.4 eV, and can pull its centre too, which comes out at −6.78 eV, so neither is given as a value.", "The remaining notes are on the crystal's structure and ground state.", "The crystal lies 12 meV per atom above another structure of this formula, one built by analogy with a form of Gd₄Si₃S₁₂, in space group P2_1/c.", "The magnetic order is undecided, since the lowest states are too close to rank with confidence.", "The ground state's band edges weren't searched for again with spin–orbit coupling, so its gap with that may be too wide."]}, "run_times": {"this_property": ["Our DFT code, r²SCAN single point with density of states (38 atoms, 4×4×4 k-mesh, 8×8×8 k-mesh for the density of states, spin-polarised): 20 min on 16 vCPUs (AMD EPYC)."]}}